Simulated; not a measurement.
{"material": "P-62m CaAgP(10-10) on I4/mmm SnF₄(001)", "family": "junctions of semiconductors and insulators", "design": {"substrate": "SnF4", "film": "CaAgP", "fit": 1}, "method": "One abrupt interface between two stoichiometric slabs in vacuum, at 0 K, with the film strained to the substrate. Indices are on the axes of each space group's standard setting. Each crystal was relaxed beforehand in r²SCAN+rVV10 in VASP. The learned potential PET-MAD ranked its faces and endings, and with D3 chose the arrangement, and but for magnetic metals and some other magnets set the film's thinning and inner displacements and each slab's far face, which DFT holds as they are. r²SCAN+rVV10 in our DFT code (PAW, 480 eV, dipole correction) relaxed up to 6 Å on each side of the interface, and the same atoms of each slab alone, for up to three pairs of endings. The values are those of the pair with the highest work of separation less the cost of its two cuts, which is the potential's less what the bare slabs gain in DFT. Band edges are those of the unstrained bulk crystals in HSE06, plus any spin–orbit shift from r²SCAN in VASP, lined up by the atoms' potentials in each slab's middle, and followed to the interface along any field there.", "check_against_measurements": {"summary": "The valence offsets were compared with published measurements on 103 pairs, whatever face was measured, and the conduction offsets on 40, many of them derived from measured gaps. They were 0.91 and 0.93 eV off (root mean square). Half of the valence offsets were within 0.38 eV, but 19 missed by over 1 eV, and the worst by 3.9 eV. Sorted afterwards, those with a face that is said to be made neutral by a partly filled plane, or with a warning of a field, did no better than predicting no change, and those with a gap of over 6 eV were about 1.2 eV off. The work and the dipole are unchecked. About a fifth of the library was added after this comparison: most of its magnets, ordered alloys and semimetals, every crystal of over 24 atoms, and those with Pr, Nd or a noble gas.", "properties": {"valence offset": {"bar": "missed, with a mean error in a change of 0.92 eV, against a bar of 0.35 and 1.76 for predicting no change", "least_change_taken_as_resolved": "0.95 eV"}, "conduction offset": {"bar": "missed, with a mean error in a change of 0.70 eV, against a bar of 0.35 and 1.42 for predicting no change", "least_change_taken_as_resolved": "0.95 eV"}}}, "known_limit": "Our DFT code often warns that a k-mesh, which is shifted off Γ, lacks the crystal's symmetry. For 107 bulk crystals with that warning, the HSE06 gaps were within 0.1 eV of VASP's. Its effect on the slabs is untested.", "warnings": ["Nothing tests how far the two crystals would react in time, or whether this interface could be grown. Other faces, endings or oxygen contents can give very different values."], "caution": "Some of these results are doubtful; see the notes after them.", "substrate": {"formula": "SnF4", "space_group": "I4/mmm", "lattice_lengths_A": [4.065, 4.065, 7.606], "face": "(001)", "cells_in_the_ending": 1, "outer_planes_before_relaxing": "F, SnF₂ at 1.9 Å", "on_the_relaxed_bare_face": "each element's outermost atom lies at a depth of 0.0 Å for F and 1.9 Å for Sn", "hse06_gap_eV": 5.54, "r2scan_rvv10_gap_without_spin_orbit_coupling_eV": 4.07, "spin_orbit_coupling_included": true, "bare_ionisation_energy_eV": 12.5, "bare_electron_affinity_eV": 6.96}, "film": {"formula": "CaAgP", "space_group": "P-62m", "lattice_lengths_A": [7.004, 7.004, 4.173], "face": "(10-10)", "cells_in_the_ending": 1, "outer_planes_before_relaxing": "Ca, P at 0.5 Å, Ag at 1.0 Å, CaAgP at 2.5 Å", "on_the_relaxed_bare_face": "each element's outermost atom lies at a depth of 0.0 Å for Ca, 0.5 Å for P and 1.1 Å for Ag", "note": "The lattice lengths are the unstrained crystal's, and the bare levels the strained film's.", "hse06_gap_eV": 0.14, "r2scan_rvv10_gap_without_spin_orbit_coupling_eV": 0.08, "spin_orbit_coupling_included": true, "bare_ionisation_energy_eV": 2.47, "bare_electron_affinity_eV": 2.32}, "fit": "3 cells of CaAgP(10-10) on 5 of SnF₄(001), with [0001] along [100], in 82.6 Å² and 233 atoms; the film is strained by −2.6% and −3.3% in the plane and +2.3% along its normal", "values": {"valence_offset_eV": 5.59, "conduction_offset_eV": 0.19, "work_of_separation_J_per_m2": 1.58, "shortest_distance_across_A": 2.16, "interface_dipole_eV": -4.45, "alignment": "a broken gap (type III), with the lower conduction edge in SnF₄ and the higher valence edge in CaAgP"}, "standard_errors": {"valence_offset_eV": 0.2, "conduction_offset_eV": 0.2, "interface_dipole_eV": 0.2}, "definitions": {"valence_offset_eV": "The film's valence edge less the substrate's.", "conduction_offset_eV": "The film's conduction edge less the substrate's.", "work_of_separation_J_per_m2": "The energy to part the interface into two relaxed slabs, with the film still strained.", "shortest_distance_across_A": "The shortest distance between an atom of the substrate and one of the film.", "interface_dipole_eV": "How far joining raises the film's levels against the substrate's, from where a common vacuum level puts them.", "standard_errors": "Rough allowances for tied endings, a field in a slab, charge in r²SCAN's bands or a semimetal's gap on the k-mesh. They aren't statistical, and leave out the method's own error."}, "search": ["the learned potential PET-MAD, with D3's dispersion, relaxed 30 placings of 3 pairs of endings, and has a work of separation of 1.77 J/m² for this one", "SnF₄ ends, before relaxing and in one cell of its face, in F, SnF₂ at 1.9 Å", "CaAgP ends, before relaxing and in one cell of its face, in Ca, P at 0.5 Å, Ag at 1.0 Å, CaAgP at 2.5 Å"], "other_endings": ["in the same DFT with CaAgP ending in CaAgP, Ag at 1.5 Å, P at 2.0 Å, Ca at 2.5 Å, which ranks 0.07 J/m² behind: valence offset +5.69 eV, conduction offset +0.29 eV, dipole −3.44 eV and work of separation 1.55 J/m², with a bare ionisation energy of 3.37 eV for CaAgP and Ca–F nearest across (its joined cell's furthest atom, of F, moved 4.34 Å; less sure, for charge in r²SCAN's own bands, a rearranged joined cell and the start of a reaction or of mixing)", "in the same DFT with CaAgP ending in Ag, P at 0.5 Å, Ca at 1.0 Å, Ca at 2.0 Å, which ranks 0.22 J/m² behind: valence offset +6.05 eV, conduction offset +0.65 eV, dipole −2.70 eV and work of separation 1.40 J/m², with a bare ionisation energy of 3.76 eV for CaAgP and Ca–F nearest across (its joined cell's furthest atom, of F, moved 2.24 Å; less sure, for a field in a slab, charge in r²SCAN's own bands, a rearranged joined cell and the start of a reaction or of mixing)"], "bonding": "shortest distance across 2.16 Å (Ca–F, the film's atom first); contacts within 1.17 times their covalent radii and 0.7 Å of both atoms' shortest: Ca–F 15.7 per nm² at 2.16–2.42 Å", "structure": {"cell_A": [[4.065, 0.0, 0.0], [0.0, 20.323, 0.0], [0.0, 0.0, 60.48]], "symbols": "F Sn F F F F Sn F F F F Sn F F F F Sn F F F F Sn F F F F Sn F F F F Sn F F F F Sn F F F F Sn F F F F Sn F F F F Sn F F F F Sn F F F F Sn F F F F Sn F F F F Sn F F F F Sn F F F F Sn F F F F Sn F F F F Sn F F F F Sn F F F F Sn F F F F Sn F F F F Sn F F F F Sn F F F F Sn F F F Ca P Ag Ca Ag P Ag P Ca Ca P Ag Ca Ag P Ag P Ca Ca P Ag Ca Ag P Ag P Ca Ca P Ag Ca Ag P Ag P Ca Ca P Ag Ca Ag P Ag P Ca Ca P Ag Ca Ag P Ag P Ca Ca P Ag Ca Ag P Ag P Ca Ca P Ag Ca Ag P Ag P Ca Ca P Ag Ca Ag P Ag P Ca Ca P Ag Ca Ag P Ag P Ca Ca P Ag Ca Ag P Ag P Ca Ca P Ag Ca Ag P Ag P Ca", "substrate_atoms": 125, "positions_from_the_learned_potential_A": [[4.05, 0.0, 7.88], [4.06, 20.32, 9.76], [4.06, 2.03, 9.75], [2.03, 20.32, 9.75], [4.06, 4.07, 11.65], [2.03, 2.03, 11.78], [2.03, 2.03, 13.68], [2.03, 0.0, 13.68], [0.0, 2.03, 13.68], [2.03, 2.03, 15.58], [0.0, 0.0, 15.58], [0.0, 0.0, 17.48], [0.0, 2.03, 17.48], [2.03, 0.0, 17.48], [4.06, 4.06, 19.38], [2.03, 2.03, 19.38], [2.03, 2.03, 21.28], [2.03, 0.0, 21.28], [0.0, 2.03, 21.28], [1.96, 2.06, 23.19], [4.04, 0.03, 23.24], [1.39, 20.3, 24.65], [3.86, 3.17, 27.27], [3.99, 0.81, 25.99], [3.68, 5.93, 27.5], [4.05, 4.07, 7.88], [4.06, 4.06, 9.76], [4.06, 6.09, 9.75], [2.03, 4.06, 9.75], [4.06, 8.13, 11.65], [2.03, 6.1, 11.78], [2.03, 6.1, 13.68], [2.03, 4.06, 13.68], [0.0, 6.1, 13.68], [2.03, 6.1, 15.58], [0.0, 4.06, 15.58], [0.0, 4.06, 17.48], [0.0, 6.1, 17.48], [2.03, 4.06, 17.48], [4.06, 8.13, 19.38], [2.03, 6.1, 19.38], [2.03, 6.1, 21.28], [2.03, 4.06, 21.28], [0.0, 6.1, 21.28], [2.05, 6.42, 23.25], [3.89, 3.63, 24.4], [3.9, 4.63, 26.01], [0.11, 6.24, 24.83], [1.87, 4.7, 26.08], [1.37, 7.55, 26.51], [4.05, 8.13, 7.88], [4.06, 8.13, 9.76], [4.06, 10.16, 9.75], [2.03, 8.13, 9.75], [4.06, 12.2, 11.65], [2.03, 10.16, 11.78], [2.03, 10.16, 13.68], [2.03, 8.13, 13.68], [0.0, 10.16, 13.68], [2.03, 10.16, 15.58], [0.0, 8.13, 15.58], [0.0, 8.13, 17.48], [0.0, 10.16, 17.48], [2.03, 8.13, 17.48], [4.06, 12.19, 19.38], [2.03, 10.16, 19.38], [2.03, 10.16, 21.28], [2.03, 8.13, 21.28], [0.0, 10.16, 21.28], [2.01, 9.85, 23.23], [0.1, 8.14, 22.94], [1.18, 8.14, 24.52], [0.97, 9.84, 25.56], [3.11, 8.41, 25.16], [1.78, 13.29, 28.21], [4.05, 12.19, 7.88], [4.06, 12.19, 9.76], [4.06, 14.22, 9.75], [2.03, 12.19, 9.75], [4.06, 16.26, 11.65], [2.03, 14.23, 11.78], [2.03, 14.23, 13.68], [2.03, 12.19, 13.68], [0.0, 14.23, 13.68], [2.03, 14.23, 15.58], [0.0, 12.19, 15.58], [0.0, 12.19, 17.48], [0.0, 14.23, 17.48], [2.03, 12.19, 17.48], [4.06, 16.26, 19.38], [2.03, 14.23, 19.38], [2.03, 14.23, 21.28], [2.03, 12.19, 21.28], [0.0, 14.23, 21.28], [1.98, 14.17, 23.19], [3.92, 11.8, 23.67], [1.22, 12.22, 25.09], [4.04, 14.43, 25.43], [3.88, 12.12, 26.7], [3.95, 16.32, 27.07], [4.05, 16.26, 7.88], [4.06, 16.26, 9.76], [4.06, 18.29, 9.75], [2.03, 16.26, 9.75], [4.06, 0.0, 11.65], [2.03, 18.29, 11.78], [2.03, 18.29, 13.68], [2.03, 16.26, 13.68], [0.0, 18.29, 13.68], [2.03, 18.29, 15.58], [0.0, 16.26, 15.58], [0.0, 16.26, 17.48], [0.0, 18.29, 17.48], [2.03, 16.26, 17.48], [4.06, 20.32, 19.38], [2.03, 18.29, 19.38], [2.03, 18.29, 21.28], [2.03, 16.26, 21.28], [0.0, 18.29, 21.28], [1.99, 18.26, 23.2], [4.02, 16.26, 23.22], [4.02, 16.41, 25.1], [0.02, 18.35, 25.28], [1.99, 16.32, 25.26], [1.74, 20.09, 28.22], [3.71, 10.99, 52.6], [1.68, 5.97, 52.12], [1.68, 8.4, 51.51], [3.71, 6.59, 50.12], [1.68, 11.11, 50.06], [3.72, 9.45, 50.12], [1.68, 8.57, 48.52], [1.68, 12.81, 48.0], [3.72, 10.82, 47.55], [3.72, 7.44, 46.45], [1.68, 9.43, 45.96], [1.68, 11.96, 45.46], [3.72, 9.99, 43.9], [1.68, 7.73, 43.89], [3.72, 6.05, 43.9], [1.68, 11.96, 42.33], [1.68, 9.43, 41.84], [3.72, 7.44, 41.34], [3.72, 10.82, 40.25], [1.68, 6.04, 39.75], [1.68, 8.58, 39.26], [3.72, 6.6, 37.69], [1.68, 11.12, 37.69], [3.72, 9.44, 37.69], [1.68, 8.57, 36.13], [1.68, 12.82, 35.63], [3.72, 10.82, 35.14], [3.71, 7.44, 34.03], [1.67, 9.41, 33.61], [1.67, 11.89, 32.99], [3.66, 9.85, 31.4], [1.65, 7.57, 31.29], [3.72, 12.74, 31.49], [1.65, 11.66, 29.88], [1.56, 9.24, 29.45], [3.49, 8.28, 27.54], [3.71, 4.21, 52.6], [1.68, 19.52, 52.12], [1.68, 1.62, 51.51], [3.71, 20.14, 50.12], [1.68, 4.34, 50.06], [3.72, 2.68, 50.12], [1.68, 1.79, 48.52], [1.68, 6.04, 48.0], [3.72, 4.05, 47.55], [3.72, 0.66, 46.45], [1.68, 2.66, 45.96], [1.68, 5.19, 45.46], [3.72, 3.21, 43.9], [1.68, 0.96, 43.89], [3.72, 19.6, 43.9], [1.68, 5.19, 42.33], [1.68, 2.65, 41.84], [3.72, 0.66, 41.34], [3.72, 4.05, 40.25], [1.68, 19.59, 39.75], [1.68, 1.8, 39.26], [3.72, 20.15, 37.69], [1.68, 4.35, 37.69], [3.72, 2.66, 37.69], [1.68, 1.8, 36.13], [1.68, 6.04, 35.63], [3.72, 4.05, 35.14], [3.72, 0.63, 34.03], [1.69, 2.63, 33.66], [1.68, 5.16, 33.1], [3.73, 3.12, 31.56], [1.7, 0.79, 31.4], [3.7, 6.01, 31.56], [1.7, 4.95, 30.12], [1.72, 2.55, 29.65], [3.77, 0.87, 28.12], [3.71, 17.76, 52.6], [1.68, 12.75, 52.12], [1.68, 15.17, 51.51], [3.71, 13.36, 50.12], [1.68, 17.89, 50.06], [3.72, 16.23, 50.12], [1.68, 15.34, 48.52], [1.68, 19.59, 48.0], [3.72, 17.6, 47.55], [3.72, 14.21, 46.45], [1.68, 16.2, 45.96], [1.68, 18.74, 45.46], [3.72, 16.76, 43.9], [1.68, 14.51, 43.89], [3.72, 12.82, 43.9], [1.68, 18.73, 42.33], [1.68, 16.2, 41.84], [3.72, 14.21, 41.34], [3.72, 17.6, 40.25], [1.68, 12.82, 39.75], [1.68, 15.35, 39.26], [3.72, 13.38, 37.69], [1.68, 17.9, 37.69], [3.72, 16.21, 37.69], [1.68, 15.35, 36.13], [1.68, 19.59, 35.63], [3.72, 17.6, 35.14], [3.72, 14.18, 34.01], [1.69, 16.18, 33.64], [1.69, 18.69, 33.02], [3.74, 16.66, 31.49], [1.69, 14.32, 31.33], [3.73, 19.54, 31.48], [1.72, 18.45, 29.91], [1.72, 16.04, 29.56], [3.8, 14.11, 27.83]], "relaxed_positions_A": [[4.05, 0.0, 7.88], [4.06, 20.32, 9.76], [4.06, 2.03, 9.75], [2.03, 20.32, 9.75], [4.06, 4.07, 11.65], [2.03, 2.03, 11.78], [2.03, 2.03, 13.68], [2.03, 0.0, 13.68], [0.0, 2.03, 13.68], [2.03, 2.03, 15.58], [0.0, 0.0, 15.58], [0.0, 0.0, 17.48], [0.0, 2.03, 17.48], [2.03, 0.0, 17.48], [4.06, 4.06, 19.38], [2.03, 2.03, 19.38], [2.03, 2.03, 21.28], [2.03, 0.0, 21.28], [0.0, 2.03, 21.28], [1.95, 2.03, 23.18], [4.04, 0.0, 23.18], [1.33, 20.28, 24.66], [3.86, 3.11, 27.27], [3.93, 0.78, 25.95], [3.68, 5.87, 27.53], [4.05, 4.07, 7.88], [4.06, 4.06, 9.76], [4.06, 6.09, 9.75], [2.03, 4.06, 9.75], [4.06, 8.13, 11.65], [2.03, 6.1, 11.78], [2.03, 6.1, 13.68], [2.03, 4.06, 13.68], [0.0, 6.1, 13.68], [2.03, 6.1, 15.58], [0.0, 4.06, 15.58], [0.0, 4.06, 17.48], [0.0, 6.1, 17.48], [2.03, 4.06, 17.48], [4.06, 8.13, 19.38], [2.03, 6.1, 19.38], [2.03, 6.1, 21.28], [2.03, 4.06, 21.28], [0.0, 6.1, 21.28], [2.03, 6.49, 23.3], [3.87, 3.56, 24.43], [3.89, 4.59, 26.02], [0.07, 6.2, 24.87], [1.85, 4.64, 26.1], [1.36, 7.54, 26.53], [4.05, 8.13, 7.88], [4.06, 8.13, 9.76], [4.06, 10.16, 9.75], [2.03, 8.13, 9.75], [4.06, 12.2, 11.65], [2.03, 10.16, 11.78], [2.03, 10.16, 13.68], [2.03, 8.13, 13.68], [0.0, 10.16, 13.68], [2.03, 10.16, 15.58], [0.0, 8.13, 15.58], [0.0, 8.13, 17.48], [0.0, 10.16, 17.48], [2.03, 8.13, 17.48], [4.06, 12.19, 19.38], [2.03, 10.16, 19.38], [2.03, 10.16, 21.28], [2.03, 8.13, 21.28], [0.0, 10.16, 21.28], [2.01, 9.86, 23.23], [0.08, 8.17, 22.96], [1.19, 8.12, 24.53], [1.02, 9.85, 25.57], [3.15, 8.41, 25.2], [1.77, 13.3, 28.11], [4.05, 12.19, 7.88], [4.06, 12.19, 9.76], [4.06, 14.22, 9.75], [2.03, 12.19, 9.75], [4.06, 16.26, 11.65], [2.03, 14.23, 11.78], [2.03, 14.23, 13.68], [2.03, 12.19, 13.68], [0.0, 14.23, 13.68], [2.03, 14.23, 15.58], [0.0, 12.19, 15.58], [0.0, 12.19, 17.48], [0.0, 14.23, 17.48], [2.03, 12.19, 17.48], [4.06, 16.26, 19.38], [2.03, 14.23, 19.38], [2.03, 14.23, 21.28], [2.03, 12.19, 21.28], [0.0, 14.23, 21.28], [1.99, 14.19, 23.18], [3.96, 11.8, 23.64], [1.23, 12.12, 25.11], [4.03, 14.43, 25.41], [3.88, 12.09, 26.67], [3.93, 16.32, 27.05], [4.05, 16.26, 7.88], [4.06, 16.26, 9.76], [4.06, 18.29, 9.75], [2.03, 16.26, 9.75], [4.06, 0.0, 11.65], [2.03, 18.29, 11.78], [2.03, 18.29, 13.68], [2.03, 16.26, 13.68], [0.0, 18.29, 13.68], [2.03, 18.29, 15.58], [0.0, 16.26, 15.58], [0.0, 16.26, 17.48], [0.0, 18.29, 17.48], [2.03, 16.26, 17.48], [4.06, 20.32, 19.38], [2.03, 18.29, 19.38], [2.03, 18.29, 21.28], [2.03, 16.26, 21.28], [0.0, 18.29, 21.28], [1.99, 18.25, 23.18], [4.01, 16.26, 23.2], [4.01, 16.39, 25.09], [0.01, 18.34, 25.24], [1.98, 16.33, 25.22], [1.72, 20.09, 28.14], [3.71, 11.03, 52.58], [1.67, 6.02, 52.11], [1.68, 8.44, 51.5], [3.71, 6.63, 50.1], [1.68, 11.16, 50.05], [3.71, 9.49, 50.11], [1.68, 8.61, 48.51], [1.68, 12.85, 47.99], [3.71, 10.86, 47.54], [3.71, 7.48, 46.44], [1.68, 9.47, 45.95], [1.68, 12.0, 45.45], [3.71, 10.03, 43.89], [1.68, 7.78, 43.88], [3.71, 6.09, 43.89], [1.68, 12.0, 42.32], [1.68, 9.47, 41.83], [3.71, 7.48, 41.33], [3.71, 10.86, 40.23], [1.68, 6.08, 39.74], [1.68, 8.62, 39.25], [3.71, 6.64, 37.68], [1.68, 11.16, 37.68], [3.71, 9.48, 37.68], [1.68, 8.61, 36.11], [1.68, 12.86, 35.62], [3.71, 10.86, 35.13], [3.7, 7.48, 34.0], [1.66, 9.47, 33.55], [1.67, 11.96, 32.97], [3.65, 9.89, 31.36], [1.64, 7.55, 31.18], [3.72, 12.84, 31.45], [1.61, 11.71, 29.86], [1.56, 9.28, 29.42], [3.45, 8.19, 27.53], [3.71, 4.25, 52.58], [1.67, 19.57, 52.11], [1.68, 1.66, 51.5], [3.71, 20.18, 50.1], [1.68, 4.38, 50.05], [3.71, 2.72, 50.11], [1.68, 1.83, 48.51], [1.68, 6.08, 47.99], [3.71, 4.09, 47.54], [3.71, 0.7, 46.44], [1.68, 2.7, 45.95], [1.68, 5.23, 45.45], [3.71, 3.26, 43.89], [1.68, 1.0, 43.88], [3.71, 19.64, 43.89], [1.68, 5.23, 42.32], [1.68, 2.7, 41.83], [3.71, 0.7, 41.33], [3.71, 4.09, 40.23], [1.68, 19.63, 39.74], [1.68, 1.84, 39.25], [3.71, 20.19, 37.68], [1.68, 4.39, 37.68], [3.71, 2.7, 37.68], [1.68, 1.84, 36.11], [1.68, 6.08, 35.62], [3.71, 4.09, 35.13], [3.71, 0.67, 34.04], [1.68, 2.67, 33.61], [1.68, 5.21, 33.09], [3.73, 3.11, 31.53], [1.69, 0.79, 31.38], [3.69, 6.03, 31.5], [1.68, 4.93, 30.11], [1.71, 2.53, 29.64], [3.75, 0.85, 28.09], [3.71, 17.8, 52.58], [1.67, 12.79, 52.11], [1.68, 15.21, 51.5], [3.71, 13.4, 50.1], [1.68, 17.93, 50.05], [3.71, 16.27, 50.11], [1.68, 15.38, 48.51], [1.68, 19.63, 47.99], [3.71, 17.64, 47.54], [3.71, 14.25, 46.44], [1.68, 16.25, 45.95], [1.68, 18.78, 45.45], [3.71, 16.8, 43.89], [1.68, 14.55, 43.88], [3.71, 12.86, 43.89], [1.68, 18.78, 42.32], [1.68, 16.24, 41.83], [3.71, 14.25, 41.33], [3.71, 17.64, 40.23], [1.68, 12.86, 39.74], [1.68, 15.39, 39.25], [3.71, 13.42, 37.68], [1.68, 17.94, 37.68], [3.71, 16.25, 37.68], [1.68, 15.39, 36.11], [1.68, 19.63, 35.62], [3.71, 17.64, 35.13], [3.71, 14.22, 34.02], [1.69, 16.24, 33.59], [1.69, 18.74, 33.01], [3.74, 16.66, 31.46], [1.69, 14.32, 31.32], [3.73, 19.6, 31.46], [1.71, 18.47, 29.92], [1.72, 16.03, 29.55], [3.79, 14.09, 27.8]], "largest_force_eV_per_A": 0.046}, "notes_on_the_results": {"warnings": ["In the slab of CaAgP, the elements' potentials have shifted from the bulk's by amounts that differ by 0.31 eV, and their mean places its edges.", "In r²SCAN's narrower gaps the two crystals' bands overlap, so charge that passes between them may make the offsets too small.", "The joined cell has rearranged, moving an atom of F in SnF₄ by 2.4 Å and an atom of Ca in CaAgP by 1.6 Å, and another search could end elsewhere.", "The crystals have begun to react or mix, and the values include that. These atoms have lost at least half of their shortest bonds to their own crystal, and are bonded to the other: 6 F of SnF₄ (from Sn to Ca), 1 Sn of SnF₄ (from F to Ca) and 3 Ca of CaAgP (from Ag to F)."]}, "run_times": ["structure search with the learned potential PET-MAD and D3 (233 atoms): 1,586 s on 16 vCPUs (AMD EPYC).", "r²SCAN+rVV10 potentials and edges of a bulk crystal in our DFT code, 2 runs (5 to 9 atoms): 5 to 7 s each on 16 vCPUs (AMD EPYC).", "HSE06 band edges of a bulk crystal in our DFT code, 2 runs (5 to 9 atoms): 6 to 9 s each on 16 vCPUs (AMD EPYC).", "r²SCAN+rVV10 relaxation of a slab in our DFT code, 8 runs (108 to 233 atoms): 120 to 3,946 s each on 16 vCPUs (AMD EPYC, Intel Xeon).", "r²SCAN+rVV10 single point of a slab in our DFT code, 3 runs (233 atoms): 275 to 551 s each on 60 vCPUs (AMD EPYC, Intel Xeon).", "r²SCAN+rVV10 single point of a slab in our DFT code, 4 runs (108 to 125 atoms): 148 to 316 s each on 16 vCPUs (Intel Xeon)."]}